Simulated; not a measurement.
{"material": "Imm2 SrSi₆N₈(010) on Cmc2₁ Zn₂PN₃(100)", "family": "junctions of semiconductors and insulators", "design": {"substrate": "Zn2PN3", "film": "SrSi6N8", "fit": 1}, "method": "One abrupt interface between two stoichiometric slabs in vacuum, at 0 K, with the film strained to the substrate. Indices are on the axes of each space group's standard setting. Each crystal was relaxed beforehand in r²SCAN+rVV10 in VASP. The learned potential PET-MAD ranked its faces and endings, and with D3 chose the arrangement, and but for magnetic metals and some other magnets set the film's thinning and inner displacements and each slab's far face, which DFT holds as they are. r²SCAN+rVV10 in our DFT code (PAW, 480 eV, dipole correction) relaxed up to 6 Å on each side of the interface, and the same atoms of each slab alone, for up to three pairs of endings. The values are those of the pair with the highest work of separation less the cost of its two cuts, which is the potential's less what the bare slabs gain in DFT. Band edges are those of the unstrained bulk crystals in HSE06, plus any spin–orbit shift from r²SCAN in VASP, lined up by the atoms' potentials in each slab's middle, and followed to the interface along any field there.", "check_against_measurements": {"summary": "The valence offsets were compared with published measurements on 103 pairs, whatever face was measured, and the conduction offsets on 40, many of them derived from measured gaps. They were 0.91 and 0.93 eV off (root mean square). Half of the valence offsets were within 0.38 eV, but 19 missed by over 1 eV, and the worst by 3.9 eV. Sorted afterwards, those with a face that is said to be made neutral by a partly filled plane, or with a warning of a field, did no better than predicting no change, and those with a gap of over 6 eV were about 1.2 eV off. The work and the dipole are unchecked. About a fifth of the library was added after this comparison: most of its magnets, ordered alloys and semimetals, every crystal of over 24 atoms, and those with Pr, Nd or a noble gas.", "properties": {"valence offset": {"bar": "missed, with a mean error in a change of 0.92 eV, against a bar of 0.35 and 1.76 for predicting no change", "least_change_taken_as_resolved": "0.95 eV"}, "conduction offset": {"bar": "missed, with a mean error in a change of 0.70 eV, against a bar of 0.35 and 1.42 for predicting no change", "least_change_taken_as_resolved": "0.95 eV"}}}, "known_limit": "Our DFT code often warns that a k-mesh, which is shifted off Γ, lacks the crystal's symmetry. For 107 bulk crystals with that warning, the HSE06 gaps were within 0.1 eV of VASP's. Its effect on the slabs is untested.", "warnings": ["Nothing tests how far the two crystals would react in time, or whether this interface could be grown. Other faces, endings or oxygen contents can give very different values."], "substrate": {"formula": "Zn2PN3", "space_group": "Cmc2_1", "lattice_lengths_A": [9.309, 5.438, 4.92], "face": "(100)", "cells_in_the_ending": 1, "outer_planes_before_relaxing": "Zn₂N₂, P₂N₂ at 1.5 Å, Zn₂N₂ at 3.0 Å", "on_the_relaxed_bare_face": "each element's outermost atom lies at a depth of 0.0 Å for N, 0.1 Å for Zn and 1.3 Å for P", "hse06_gap_eV": 4.21, "r2scan_rvv10_gap_without_spin_orbit_coupling_eV": 3.13, "spin_orbit_coupling_included": true, "bare_ionisation_energy_eV": 6.09, "bare_electron_affinity_eV": 1.88}, "film": {"formula": "SrSi6N8", "space_group": "Imm2", "lattice_lengths_A": [7.863, 9.268, 4.807], "face": "(010)", "cells_in_the_ending": 1, "outer_planes_before_relaxing": "N₃, Si₂ at 0.3 Å, Si at 0.7 Å, SrN₂ at 1.8 Å", "on_the_relaxed_bare_face": "each element's outermost atom lies at a depth of 0.0 Å for N, 0.4 Å for Si and 1.5 Å for Sr", "note": "The lattice lengths are the unstrained crystal's, and the bare levels the strained film's.", "hse06_gap_eV": 4.44, "r2scan_rvv10_gap_without_spin_orbit_coupling_eV": 3.67, "spin_orbit_coupling_included": true, "bare_ionisation_energy_eV": 6.78, "bare_electron_affinity_eV": 2.34}, "fit": "2 cells of SrSi₆N₈(010) on 3 of Zn₂PN₃(100), with [001] along [001], in 80.3 Å² and 264 atoms; the film is strained by +3.7% and +2.4% in the plane and −1.3% along its normal", "values": {"valence_offset_eV": -0.03, "conduction_offset_eV": 0.2, "work_of_separation_J_per_m2": 1.21, "shortest_distance_across_A": 1.85, "interface_dipole_eV": 0.66, "alignment": "between types I and II, as the two valence edges are nearly level"}, "standard_errors": {}, "definitions": {"valence_offset_eV": "The film's valence edge less the substrate's.", "conduction_offset_eV": "The film's conduction edge less the substrate's.", "work_of_separation_J_per_m2": "The energy to part the interface into two relaxed slabs, with the film still strained.", "shortest_distance_across_A": "The shortest distance between an atom of the substrate and one of the film.", "interface_dipole_eV": "How far joining raises the film's levels against the substrate's, from where a common vacuum level puts them."}, "search": ["the learned potential PET-MAD, with D3's dispersion, relaxed 32 placings, and has a work of separation of 1.20 J/m² for this one", "Zn₂PN₃ ends, before relaxing and in one cell of its face, in Zn₂N₂, P₂N₂ at 1.5 Å, Zn₂N₂ at 3.0 Å", "SrSi₆N₈ ends, before relaxing and in one cell of its face, in N₃, Si₂ at 0.3 Å, Si at 0.7 Å, SrN₂ at 1.8 Å"], "other_endings": [], "bonding": "shortest distance across 1.85 Å (Si–N, the film's atom first); contacts within 1.17 times their covalent radii and 0.7 Å of both atoms' shortest: Si–N 2.5 per nm² at 1.85–1.87 Å, N–Zn 3.7 per nm² at 1.91–2.16 Å, Si–Zn 1.2 per nm² at 2.63 Å", "structure": {"cell_A": [[4.92, 0.0, 0.0], [0.0, 16.313, 0.0], [0.0, 0.0, 50.4]], "symbols": "Zn Zn N N P P N N N N Zn Zn Zn Zn N N P P N N N N Zn Zn Zn Zn N N P P N N N N Zn Zn Zn Zn N N P P N N N N Zn Zn Zn Zn N N P P N N N N Zn Zn Zn Zn N N P P N N N N Zn Zn Zn Zn N N P P N N N N Zn Zn Zn Zn N N P P N N N N Zn Zn Zn Zn N N P P N N N N Zn Zn Zn Zn N N P P N N N N Zn Zn Zn Zn N N P P N N N N Zn Zn Zn Zn N N P P N N N N Zn Zn N N N Si Si Si Sr N N Si Si Si N N N N N N Si Si Si Sr N N Si Si Si N N N N N N Si Si Si Sr N N Si Si Si N N N N N N Si Si Si Sr N N Si Si Si N N N N N N Si Si Si Sr N N Si Si Si N N N N N N Si Si Si Sr N N Si Si Si N N N N N N Si Si Si Sr N N Si Si Si N N N N N N Si Si Si Sr N N Si Si Si N N N", "substrate_atoms": 144, "positions_from_the_learned_potential_A": [[2.55, 3.49, 7.45], [0.09, 1.95, 7.44], [4.45, 3.79, 7.36], [1.99, 1.64, 7.36], [2.39, 0.88, 8.71], [4.85, 4.56, 8.71], [4.11, 0.65, 8.73], [1.65, 4.79, 8.73], [2.0, 1.65, 10.09], [4.46, 3.79, 10.08], [0.0, 1.85, 10.31], [2.47, 3.58, 10.31], [2.46, 0.87, 11.86], [4.92, 4.57, 11.86], [4.45, 1.07, 12.06], [1.99, 4.37, 12.06], [2.4, 3.59, 13.41], [4.86, 1.85, 13.41], [4.1, 3.36, 13.41], [1.64, 2.08, 13.41], [1.99, 4.37, 14.75], [4.45, 1.07, 14.75], [4.92, 4.57, 14.94], [2.46, 0.87, 14.94], [2.46, 3.58, 16.53], [4.92, 1.85, 16.53], [4.45, 3.79, 16.72], [1.99, 1.65, 16.72], [2.4, 0.87, 18.06], [4.86, 4.57, 18.06], [4.1, 0.64, 18.06], [1.64, 4.79, 18.06], [1.99, 1.67, 19.4], [4.45, 3.78, 19.41], [4.91, 1.85, 19.61], [2.45, 3.61, 19.66], [2.48, 0.83, 21.11], [4.92, 4.57, 21.2], [4.47, 0.99, 21.36], [1.99, 4.34, 21.56], [2.45, 3.43, 22.81], [4.88, 1.71, 22.74], [4.14, 3.23, 22.71], [1.68, 1.93, 22.71], [2.05, 4.01, 24.29], [4.51, 0.95, 24.11], [0.06, 4.42, 24.16], [2.6, 0.7, 23.97], [2.55, 8.92, 7.45], [0.09, 7.39, 7.44], [4.45, 9.23, 7.36], [1.99, 7.08, 7.36], [2.39, 6.32, 8.71], [4.85, 10.0, 8.71], [4.11, 6.09, 8.73], [1.65, 10.23, 8.73], [2.0, 7.09, 10.09], [4.46, 9.23, 10.08], [0.0, 7.29, 10.31], [2.47, 9.02, 10.31], [2.46, 6.3, 11.86], [4.92, 10.01, 11.86], [4.45, 6.5, 12.06], [1.99, 9.81, 12.06], [2.4, 9.02, 13.41], [4.86, 7.29, 13.41], [4.1, 8.8, 13.41], [1.64, 7.51, 13.41], [1.99, 9.81, 14.75], [4.45, 6.5, 14.75], [4.92, 10.01, 14.94], [2.46, 6.3, 14.94], [2.46, 9.02, 16.53], [4.92, 7.29, 16.53], [4.45, 9.22, 16.72], [1.99, 7.09, 16.72], [2.4, 6.31, 18.06], [4.86, 10.01, 18.06], [4.1, 6.08, 18.06], [1.64, 10.23, 18.06], [1.99, 7.09, 19.4], [4.43, 9.22, 19.39], [0.01, 7.32, 19.52], [2.45, 9.02, 19.63], [2.46, 6.29, 21.17], [4.88, 9.98, 21.18], [4.46, 6.52, 21.22], [1.95, 9.78, 21.42], [2.35, 8.99, 22.8], [4.8, 7.19, 22.65], [4.06, 8.73, 22.76], [1.6, 7.45, 22.74], [1.93, 9.75, 24.16], [4.35, 6.22, 23.79], [0.01, 10.05, 24.14], [2.42, 6.18, 24.09], [2.55, 14.36, 7.45], [0.09, 12.83, 7.44], [4.45, 14.67, 7.36], [1.99, 12.52, 7.36], [2.39, 11.76, 8.71], [4.85, 15.43, 8.71], [4.11, 11.53, 8.73], [1.65, 15.66, 8.73], [2.0, 12.52, 10.09], [4.46, 14.67, 10.08], [0.0, 12.73, 10.31], [2.47, 14.46, 10.31], [2.46, 11.74, 11.86], [4.92, 15.45, 11.86], [4.45, 11.94, 12.06], [1.99, 15.25, 12.06], [2.4, 14.46, 13.41], [4.86, 12.73, 13.41], [4.1, 14.24, 13.41], [1.64, 12.95, 13.41], [1.99, 15.25, 14.75], [4.45, 11.94, 14.75], [4.92, 15.45, 14.94], [2.46, 11.74, 14.94], [2.46, 14.46, 16.53], [4.92, 12.73, 16.53], [4.45, 14.66, 16.72], [1.99, 12.53, 16.72], [2.4, 11.74, 18.06], [4.86, 15.45, 18.06], [4.1, 11.52, 18.06], [1.64, 15.67, 18.06], [1.99, 12.55, 19.39], [4.43, 14.66, 19.4], [0.01, 12.74, 19.51], [2.45, 14.47, 19.65], [2.46, 11.7, 21.13], [4.9, 15.39, 21.18], [4.46, 11.94, 21.22], [1.96, 15.26, 21.5], [2.41, 14.39, 22.77], [4.81, 12.66, 22.62], [4.09, 14.2, 22.67], [1.61, 12.92, 22.69], [2.05, 15.15, 24.26], [4.33, 11.83, 23.84], [0.03, 15.32, 24.31], [2.41, 11.69, 24.11], [1.82, 16.05, 43.04], [1.82, 10.88, 43.04], [4.26, 1.23, 42.97], [0.26, 16.13, 42.58], [0.26, 10.79, 42.58], [2.54, 1.23, 42.58], [2.48, 13.47, 41.44], [4.55, 11.74, 41.37], [4.55, 15.19, 41.38], [2.47, 1.23, 40.17], [4.88, 11.02, 39.85], [4.88, 15.9, 39.86], [4.17, 1.23, 39.62], [1.68, 10.83, 39.52], [1.68, 16.09, 39.52], [4.14, 12.02, 38.64], [4.13, 14.9, 38.64], [1.68, 13.46, 38.57], [2.41, 11.85, 38.29], [2.41, 15.07, 38.3], [0.0, 13.46, 38.0], [0.12, 1.23, 36.8], [2.08, 15.72, 36.8], [2.08, 11.2, 36.8], [0.01, 13.46, 35.6], [2.42, 15.08, 35.31], [2.42, 11.85, 35.3], [1.69, 13.46, 35.05], [4.14, 14.91, 34.97], [4.15, 12.01, 34.96], [1.69, 16.09, 34.07], [1.68, 10.83, 34.07], [4.15, 1.22, 33.99], [4.88, 15.92, 33.73], [4.88, 10.99, 33.73], [2.46, 1.23, 33.43], [2.58, 13.46, 32.23], [4.54, 11.65, 32.23], [4.54, 15.27, 32.23], [2.47, 1.23, 31.03], [4.87, 10.99, 30.77], [4.88, 15.91, 30.68], [4.15, 1.22, 30.48], [1.68, 10.85, 30.55], [1.68, 16.13, 30.22], [4.12, 12.03, 29.58], [4.15, 14.91, 29.41], [1.71, 13.45, 29.43], [2.41, 11.82, 29.31], [2.43, 15.06, 28.97], [0.02, 13.42, 28.87], [0.27, 1.41, 27.54], [2.12, 15.48, 27.33], [1.97, 10.93, 27.93], [0.11, 13.01, 26.52], [2.6, 14.57, 25.95], [2.72, 11.68, 26.7], [1.81, 12.93, 25.95], [4.26, 14.33, 25.79], [4.31, 11.44, 26.41], [1.82, 7.89, 43.04], [1.82, 2.73, 43.04], [4.26, 9.39, 42.97], [0.26, 7.98, 42.58], [0.26, 2.64, 42.58], [2.54, 9.39, 42.58], [2.48, 5.31, 41.44], [4.55, 3.58, 41.37], [4.55, 7.03, 41.38], [2.47, 9.38, 40.17], [4.88, 2.86, 39.85], [4.88, 7.74, 39.86], [4.17, 9.38, 39.62], [1.68, 2.67, 39.52], [1.68, 7.93, 39.52], [4.14, 3.86, 38.64], [4.13, 6.74, 38.64], [1.68, 5.3, 38.57], [2.41, 3.7, 38.29], [2.41, 6.91, 38.3], [0.0, 5.3, 38.0], [0.12, 9.38, 36.8], [2.08, 7.57, 36.8], [2.08, 3.04, 36.8], [0.01, 5.3, 35.6], [2.42, 6.92, 35.31], [2.42, 3.69, 35.3], [1.69, 5.3, 35.05], [4.14, 6.75, 34.97], [4.15, 3.86, 34.96], [1.69, 7.94, 34.07], [1.68, 2.67, 34.07], [4.15, 9.38, 33.99], [4.88, 7.76, 33.73], [4.88, 2.84, 33.73], [2.46, 9.38, 33.43], [2.58, 5.31, 32.23], [4.54, 3.49, 32.23], [4.54, 7.12, 32.23], [2.47, 9.38, 31.03], [4.88, 2.84, 30.71], [4.88, 7.79, 30.78], [4.15, 9.38, 30.48], [1.68, 2.64, 30.25], [1.68, 7.92, 30.55], [4.16, 3.84, 29.44], [4.14, 6.74, 29.6], [1.73, 5.31, 29.47], [2.44, 3.71, 29.03], [2.42, 6.95, 29.33], [0.04, 5.34, 28.94], [4.86, 9.35, 27.81], [2.03, 7.86, 27.95], [2.13, 3.21, 27.4], [0.11, 5.68, 26.65], [2.74, 7.06, 26.72], [2.63, 4.12, 26.03], [1.82, 5.76, 26.1], [4.31, 7.22, 26.39], [4.31, 4.27, 25.98]], "relaxed_positions_A": [[2.55, 3.49, 7.45], [0.09, 1.95, 7.44], [4.45, 3.79, 7.36], [1.99, 1.64, 7.36], [2.39, 0.88, 8.71], [4.85, 4.56, 8.71], [4.11, 0.65, 8.73], [1.65, 4.79, 8.73], [2.0, 1.65, 10.09], [4.46, 3.79, 10.08], [0.0, 1.85, 10.31], [2.47, 3.58, 10.31], [2.46, 0.87, 11.86], [4.92, 4.57, 11.86], [4.45, 1.07, 12.06], [1.99, 4.37, 12.06], [2.4, 3.59, 13.41], [4.86, 1.85, 13.41], [4.1, 3.36, 13.41], [1.64, 2.08, 13.41], [1.99, 4.37, 14.75], [4.45, 1.07, 14.75], [4.92, 4.57, 14.94], [2.46, 0.87, 14.94], [2.46, 3.58, 16.53], [4.92, 1.85, 16.53], [4.45, 3.79, 16.72], [1.99, 1.65, 16.72], [2.4, 0.87, 18.06], [4.86, 4.57, 18.06], [4.1, 0.64, 18.06], [1.64, 4.79, 18.06], [1.99, 1.66, 19.41], [4.45, 3.78, 19.42], [4.92, 1.85, 19.61], [2.46, 3.6, 19.66], [2.49, 0.82, 21.12], [4.92, 4.57, 21.21], [4.47, 0.99, 21.36], [1.99, 4.33, 21.55], [2.45, 3.42, 22.81], [4.88, 1.71, 22.75], [4.13, 3.23, 22.71], [1.68, 1.92, 22.71], [2.05, 4.01, 24.28], [4.51, 0.95, 24.12], [0.05, 4.41, 24.16], [2.6, 0.7, 24.0], [2.55, 8.92, 7.45], [0.09, 7.39, 7.44], [4.45, 9.23, 7.36], [1.99, 7.08, 7.36], [2.39, 6.32, 8.71], [4.85, 10.0, 8.71], [4.11, 6.09, 8.73], [1.65, 10.23, 8.73], [2.0, 7.09, 10.09], [4.46, 9.23, 10.08], [0.0, 7.29, 10.31], [2.47, 9.02, 10.31], [2.46, 6.3, 11.86], [4.92, 10.01, 11.86], [4.45, 6.5, 12.06], [1.99, 9.81, 12.06], [2.4, 9.02, 13.41], [4.86, 7.29, 13.41], [4.1, 8.8, 13.41], [1.64, 7.51, 13.41], [1.99, 9.81, 14.75], [4.45, 6.5, 14.75], [4.92, 10.01, 14.94], [2.46, 6.3, 14.94], [2.46, 9.02, 16.53], [4.92, 7.29, 16.53], [4.45, 9.22, 16.72], [1.99, 7.09, 16.72], [2.4, 6.31, 18.06], [4.86, 10.01, 18.06], [4.1, 6.08, 18.06], [1.64, 10.23, 18.06], [1.99, 7.09, 19.4], [4.44, 9.23, 19.4], [0.01, 7.32, 19.52], [2.45, 9.01, 19.64], [2.47, 6.28, 21.17], [4.89, 9.98, 21.2], [4.46, 6.52, 21.21], [1.96, 9.77, 21.43], [2.36, 8.98, 22.81], [4.8, 7.19, 22.66], [4.06, 8.73, 22.76], [1.6, 7.44, 22.74], [1.94, 9.74, 24.18], [4.35, 6.22, 23.8], [0.02, 10.04, 24.15], [2.43, 6.15, 24.08], [2.55, 14.36, 7.45], [0.09, 12.83, 7.44], [4.45, 14.67, 7.36], [1.99, 12.52, 7.36], [2.39, 11.76, 8.71], [4.85, 15.43, 8.71], [4.11, 11.53, 8.73], [1.65, 15.66, 8.73], [2.0, 12.52, 10.09], [4.46, 14.67, 10.08], [0.0, 12.73, 10.31], [2.47, 14.46, 10.31], [2.46, 11.74, 11.86], [4.92, 15.45, 11.86], [4.45, 11.94, 12.06], [1.99, 15.25, 12.06], [2.4, 14.46, 13.41], [4.86, 12.73, 13.41], [4.1, 14.24, 13.41], [1.64, 12.95, 13.41], [1.99, 15.25, 14.75], [4.45, 11.94, 14.75], [4.92, 15.45, 14.94], [2.46, 11.74, 14.94], [2.46, 14.46, 16.53], [4.92, 12.73, 16.53], [4.45, 14.66, 16.72], [1.99, 12.53, 16.72], [2.4, 11.74, 18.06], [4.86, 15.45, 18.06], [4.1, 11.52, 18.06], [1.64, 15.67, 18.06], [2.0, 12.54, 19.4], [4.44, 14.67, 19.41], [0.01, 12.74, 19.51], [2.45, 14.46, 19.65], [2.47, 11.69, 21.14], [4.91, 15.39, 21.19], [4.46, 11.94, 21.21], [1.96, 15.26, 21.5], [2.41, 14.38, 22.77], [4.81, 12.66, 22.62], [4.08, 14.2, 22.67], [1.61, 12.92, 22.69], [2.05, 15.14, 24.26], [4.34, 11.82, 23.84], [0.03, 15.32, 24.32], [2.42, 11.68, 24.08], [1.82, 16.05, 43.07], [1.82, 10.89, 43.07], [4.26, 1.24, 43.0], [0.26, 16.14, 42.61], [0.26, 10.8, 42.6], [2.54, 1.23, 42.6], [2.48, 13.47, 41.46], [4.55, 11.74, 41.4], [4.54, 15.19, 41.4], [2.47, 1.23, 40.19], [4.88, 11.02, 39.88], [4.88, 15.91, 39.88], [4.16, 1.23, 39.64], [1.68, 10.83, 39.54], [1.68, 16.09, 39.55], [4.14, 12.03, 38.66], [4.13, 14.9, 38.67], [1.68, 13.46, 38.59], [2.41, 11.86, 38.32], [2.41, 15.07, 38.32], [0.0, 13.47, 38.03], [0.12, 1.23, 36.83], [2.08, 15.73, 36.83], [2.08, 11.2, 36.83], [0.0, 13.46, 35.62], [2.42, 15.08, 35.33], [2.42, 11.85, 35.33], [1.69, 13.47, 35.07], [4.14, 14.91, 34.99], [4.14, 12.02, 34.99], [1.69, 16.1, 34.09], [1.68, 10.83, 34.1], [4.15, 1.22, 34.01], [4.88, 15.92, 33.75], [4.88, 11.0, 33.75], [2.46, 1.23, 33.46], [2.57, 13.47, 32.26], [4.54, 11.65, 32.26], [4.54, 15.28, 32.25], [2.46, 1.23, 31.05], [4.87, 11.0, 30.79], [4.88, 15.91, 30.7], [4.15, 1.23, 30.51], [1.68, 10.86, 30.56], [1.68, 16.13, 30.25], [4.12, 12.03, 29.6], [4.14, 14.91, 29.44], [1.71, 13.46, 29.44], [2.4, 11.82, 29.32], [2.43, 15.06, 28.99], [0.02, 13.42, 28.87], [0.27, 1.43, 27.53], [2.11, 15.48, 27.34], [1.97, 10.93, 27.95], [0.1, 13.01, 26.54], [2.59, 14.56, 25.96], [2.7, 11.65, 26.7], [1.8, 12.93, 25.97], [4.24, 14.32, 25.78], [4.3, 11.45, 26.44], [1.82, 7.89, 43.07], [1.82, 2.73, 43.07], [4.26, 9.39, 43.0], [0.26, 7.98, 42.61], [0.26, 2.64, 42.6], [2.54, 9.39, 42.6], [2.48, 5.32, 41.46], [4.55, 3.59, 41.4], [4.54, 7.04, 41.4], [2.47, 9.39, 40.19], [4.88, 2.87, 39.88], [4.88, 7.75, 39.88], [4.16, 9.39, 39.64], [1.68, 2.68, 39.54], [1.68, 7.94, 39.55], [4.14, 3.87, 38.66], [4.13, 6.75, 38.67], [1.68, 5.31, 38.59], [2.41, 3.7, 38.32], [2.41, 6.91, 38.32], [0.0, 5.31, 38.03], [0.12, 9.39, 36.83], [2.08, 7.57, 36.83], [2.08, 3.04, 36.83], [0.0, 5.31, 35.62], [2.42, 6.92, 35.33], [2.42, 3.69, 35.33], [1.69, 5.31, 35.07], [4.14, 6.75, 34.99], [4.14, 3.86, 34.99], [1.69, 7.94, 34.09], [1.68, 2.67, 34.1], [4.15, 9.38, 34.01], [4.88, 7.77, 33.75], [4.88, 2.84, 33.75], [2.46, 9.39, 33.46], [2.57, 5.31, 32.26], [4.54, 3.49, 32.26], [4.54, 7.12, 32.25], [2.46, 9.39, 31.05], [4.88, 2.84, 30.73], [4.87, 7.79, 30.8], [4.14, 9.39, 30.51], [1.68, 2.65, 30.28], [1.68, 7.92, 30.56], [4.16, 3.85, 29.46], [4.13, 6.74, 29.62], [1.73, 5.32, 29.48], [2.44, 3.71, 29.05], [2.42, 6.97, 29.33], [0.04, 5.35, 28.95], [4.84, 9.35, 27.85], [2.03, 7.87, 27.96], [2.13, 3.23, 27.42], [0.11, 5.68, 26.66], [2.72, 7.09, 26.71], [2.63, 4.13, 26.04], [1.82, 5.76, 26.12], [4.31, 7.22, 26.42], [4.31, 4.27, 25.98]], "largest_force_eV_per_A": 0.032}, "run_times": ["structure search with the learned potential PET-MAD and D3 (264 atoms): 808 s on 16 vCPUs (AMD EPYC).", "r²SCAN+rVV10 potentials and edges of a bulk crystal in our DFT code, 2 runs (12 to 15 atoms): 5 to 15 s each on 16 vCPUs (AMD EPYC, Intel Xeon).", "HSE06 band edges of a bulk crystal in our DFT code, 2 runs (12 to 15 atoms): 9 to 12 s each on 16 vCPUs (AMD EPYC).", "r²SCAN+rVV10 relaxation of a slab in our DFT code, 3 runs (120 to 264 atoms): 112 to 986 s each on 16 vCPUs (Intel Xeon).", "r²SCAN+rVV10 single point of a slab in our DFT code, 3 runs (120 to 264 atoms): 46 to 419 s each on 16 vCPUs (Intel Xeon)."]}